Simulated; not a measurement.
{"formula": "Sc6Pt5Al", "space_group": "P2/m", "property": "orbital make-up of the electronic states", "method": {"name": "r²SCAN, with Löwdin's projections of the states", "program": "our DFT code", "known_error": "In our tests on 61 crystals, our DFT code and VASP agreed within 0.05 eV on a centre and 1 point on a share nine times in ten, but another choice of orbitals often changes a share by 10 to 60% of itself, and typically moves a centre by 0.1 eV, or by 0.3 for an early metal's d and 0.7 for a metal's p."}, "notes": ["Our DFT code projects the states on free atoms' orbitals, made orthogonal by Löwdin's method, and our own script averages over energy, so counts and shares are approximate.", "A shell's centre is the mean energy of the middle 80% of its filled states, over all its element's atoms, and its marks are the means around their 10% and 90% points. Its count includes its share of the bonds, so a formally empty shell has one too.", "Energies are from the Fermi level, and states are counted down to −12 eV, or −17 for Sc 3d and Al 3p. A shell may have gaps between its marks, so its centre is a mean and needn't be a level. Weight in a distant band can pull a mark far out, and the centre too.", "Densities of states are of both spins, and are converged to about 5%, except beside narrow peaks and in dips. Those at the Fermi level are averaged over about 0.1 eV, so beside a steep edge they take in its tail.", "The rest of the states lies in shells that aren't named, such as most elements' outer s, or in no orbital, as between the atoms. Most metals' empty p shells aren't projected on, so their neighbours' counts and shares take in part of that weight.", "The d shell of Sc is wide enough to take in part of the neighbours' states, so its weight in the filled states and at the Fermi level can be too high.", "These states are calculated without spin–orbit coupling, which would split Pt 5d."], "structure": {"cell": {"a": 4.624, "b": 6.577, "c": 7.473, "beta": 107.72}, "sites": [["Sc", "2i", 0, 0.2351, 0], ["Sc", "4o", 0.3286, 0.2526, 0.6589], ["Pt", "1d", 0.5, 0, 0], ["Pt", "2m", 0.1739, 0, 0.3466], ["Pt", "2n", 0.1441, 0.5, 0.2836], ["Al", "1e", 0.5, 0.5, 0]], "relaxed_in": "r²SCAN", "starting_structure": "a guess, made by putting other elements into a known structure and scaling its cell"}, "values": {"filled_shells": {"Sc 3d": {"electrons_per_atom": 1.8, "centre_eV": -2.73, "lower_mark_eV": -5.1, "upper_mark_eV": -0.3}, "Pt 5d": {"electrons_per_atom": 9.0, "centre_eV": -3.76, "lower_mark_eV": -4.8, "upper_mark_eV": -2.4}, "Al 3p": {"electrons_per_atom": 2.6, "centre_eV": -2.76, "lower_mark_eV": -5.5, "upper_mark_eV": -0.5}}, "states_at_the_fermi_level_per_eV_per_atom": 0.59, "mean_states_per_eV_per_atom_in_ranges_from_the_fermi_level": {"−1.5 to 0 eV": 0.5, "−0.3 to 0 eV": 0.56, "0 to 0.3 eV": 0.58, "0 to 1.5 eV": 0.83}, "shares_at_the_fermi_level_percent": {"Sc 3d": 51, "Pt 5d": 16, "Al 3p": 8, "the rest": 25}, "states_at_the_fermi_level_per_eV_per_atom_of_its_element": {"Sc 3d": 0.61, "Pt 5d": 0.22, "Al 3p": 0.54}}, "ground_state": {"method": "r²SCAN", "program": "our DFT code", "energy_above_hull_meV_per_atom": 49, "magnetic_order": "none"}, "notes_on_the_results": {"notes": ["Within 1.5 eV of the Fermi level the density of states, per eV and atom and averaged over about 0.1 eV, is highest (1.48) at the upper end of that range. Within 1.5 eV of the Fermi level it is lowest (0.36) at the lower end of that range.", "The remaining notes are on the crystal's structure and ground state.", "The crystal's structure is within 0.1 Å of space group Cmmm."]}, "run_times": {"this_property": ["Our DFT code, r²SCAN single point with density of states (12 atoms, 240 k-points, 1,350-point k-mesh for the density of states): 55 s on 16 vCPUs (AMD EPYC)."]}}